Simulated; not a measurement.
{"property": "cleavage with guests", "host": "AlN", "host_structure": "wurtzite", "plane": "(1 0 -1 0)", "guest": "H between sites", "coverage": "3.24 per nm², which is 1 in 2 of the plane's own cells", "series": ["The cleavage of wurtzite AlN on (1 0 -1 0), with guests between sites, 1 in 2 cells", "The cleavage of wurtzite AlN on (1 0 -1 0), with H between sites"], "definition": "The guests lie in an ordered sheet at the cut. The work of separation is the energy to part the crystal at a cut, per unit area, and so is the sum of the two new faces' energies. The rigid one moves the two sides apart with no atom relaxed, and the traction is its slope with the opening. The relaxed work's change for each guest is the guest's energy on the new face less that in the crystal, which is the segregation energy in Rice and Wang's theory of embrittlement. A negative one weakens the crystal. The number of guests is fixed, as in a fast fracture, and every cell is neutral. The relaxed work takes them from their lowest form in the crystal to their lowest on a face, and the rigid one parts the crystal as it has relaxed around them. The rigid values are those of one cut. The cut one layer further along, or one that leaves the guests on the other half, can be weaker. Other defects of the same atoms in the crystal, such as a guest on a host atom's site, with that atom pushed out, weren't searched, and may be lower. The z axis is the plane's normal, so a slab's upper face is (1 0 -1 0).", "method": "r²SCAN in VASP 6.6.1 (a patched build), on 32 sites that are 10.8 Å thick, in a cell of 5.86 × 5.86 Å at 116°, with about 12.5 Å of vacuum once they're apart. The learned potential PET-MAD ranked the plane's cuts, of which r²SCAN's lowest was taken, and searched the clean faces for a reconstruction in this cell. It then relaxed the guest from a grid over the faces and from just under them, and from the crystal's empty spheres and bonds near the cut, in 224 relaxations. r²SCAN relaxed the lowest forms, and every value and structure here is DFT's. In the crystal the plane's lattice and the cell's lean were held, and its height relaxed on the coarser mesh, so the traction at no opening isn't quite zero. Moments were tried with the guest in the crystal and on a face. Proposed forms in which a layer peels off were left out, since in a metastable crystal they begin another phase. So were clean faces on which the search's heat or hard shakes had put an atom on another element's site, or sunk one metal below another, which takes diffusion. The slab's middle, with 8 of its atoms, was held as in the crystal. The rest was relaxed on 15 k-points, and the energy is on 36 k-points, with Gaussian smearing of 0.1 eV and, where its faces differ, a dipole correction. A relaxation had that only if the slab has a gap and its two vacuum levels differ by over 1 eV. The closed cell has the same points in the plane, and its cut was opened by lengthening its third vector, with fewer points along that as it opens. All values are from plane waves to 600 eV and the PAW datasets Al, N_GW_new and H_GW. Stresses were corrected for the basis's Pulay stress. Moments, parallel on each face, were tried on the atoms that lose bonds, in the rigid cut and in any low slab with a gap under 0.6 eV. A magnetic state is given if it's over 4 meV lower, so where moments are just setting in, a traction can be too high by a few per cent of the peak. PBEsol and r²SCAN+rVV10 repeated the key energies, and the traction at r²SCAN's peak, as single points on its structures, strained to their own lattices, but for r²SCAN+rVV10, which is on r²SCAN's. HSE06 repeated the relaxed work on the unstrained structures and 8 k-points, with r²SCAN's change to the finer mesh added. The other functionals had the starting moments of r²SCAN's magnetic states, and tried no others. Bader's charges are from critic2. Neighbours are listed out to 2.30 Å, or to 1.22 times the nearest one's distance if that is more, and gaps are those on the k-mesh. There is no spin–orbit coupling, zero-point motion or temperature.", "known_errors": "Values of this sort haven't been checked against measurements. In a few tests, a finer k-mesh, a thicker slab or single points in a second code, our DFT code, moved a guest's change in the relaxed work by about 0.01 eV, or under 1% of its cell's work. A harder search of 9 random cases moved none by over 0.01 eV. Those forms are included, but a face, or a guest on a site, may have a lower one too. The changes in the rigid work and the traction depend far more on the guest's form, and on how it lies to the cut: with N in AlN, two equally low forms give the first as 0.0 and −1.0 eV. ", "doubts": ["Some of these results are doubtful; see the notes after them."], "change_in_the_relaxed_work_eV_per_guest": {"r2SCAN": -3.18, "PBEsol": -2.96, "r2SCAN+rVV10": -3.18, "HSE06": -3.27}, "agreement_on_that_change": "The methods agree on the sign. They span 0.31 eV, or 10% of their mean size.", "change_in_the_relaxed_work_percent": {"r2SCAN": -34.1, "PBEsol": -32.5, "r2SCAN+rVV10": -31.5, "HSE06": -36.3}, "change_in_the_rigid_work_eV_per_guest": {"r2SCAN": -1.14, "PBEsol": -0.99, "r2SCAN+rVV10": -1.11}, "change_in_the_peak_traction_percent": {"r2SCAN": -7.1, "PBEsol": -6.3, "r2SCAN+rVV10": -6.9}, "agreement_on_the_traction's_change": "The methods agree on the sign. They span 0.8 percentage points, or 12% of their mean size.", "relaxed_work_of_separation_J_per_m2": {"with_guests": {"r2SCAN": 3.19, "PBEsol": 3.16, "r2SCAN+rVV10": 3.59, "HSE06": 2.97}, "clean": {"r2SCAN": 4.84, "PBEsol": 4.69, "r2SCAN+rVV10": 5.24, "HSE06": 4.67}}, "peak_traction_GPa": {"with_guests": {"r2SCAN": 41.4, "PBEsol": 39.5, "r2SCAN+rVV10": 42.2}, "clean": {"r2SCAN": 44.5, "PBEsol": 42.1, "r2SCAN+rVV10": 45.3}}, "cut": {"bonds_broken_in_the_cell": "4 Al–N of 1.89 Å", "outermost_atoms": "2 Al + 2 N on both faces", "gap_between_its_atomic_planes_ang": 1.79}, "perfect_crystal_r2SCAN": {"space_group": "P6_3mc (186)", "conventional_cell_to_which_the_indices_refer": {"a_ang": 3.105, "c_ang": 4.975, "gamma": 120.0}, "gap_eV": 4.93, "atoms": [{"element": "Al", "neighbours_ang": "3 N at 1.887, 1 N at 1.899", "bader_charge_e": 2.41}, {"element": "N", "neighbours_ang": "3 Al at 1.887, 1 Al at 1.899", "bader_charge_e": -2.41}]}, "guest_in_the_crystal_r2SCAN": {"distance_from_the_cut's_middle_ang": 0.0, "neighbours_ang": "3 Al at 1.944, 3 N at 2.138, 3 N at 2.290", "bader_charge_e": -0.26, "moment_muB": 0.3, "expansion_along_the_normal_ang": 0.03, "gap_eV": 1.58, "starts_on_the_coarser_mesh": [{"start": "one of the search's", "energy_eV": 0.35, "distance_from_the_cut's_middle_ang": 0.01, "neighbours_ang": "2 Al at 1.896, 1 Al at 1.907, 2 N at 2.179, 1 N at 2.198, 2 N at 2.249, 1 N at 2.263"}, {"start": "one of the search's", "energy_eV": 0.35, "distance_from_the_cut's_middle_ang": 0.0, "neighbours_ang": "3 Al at 1.893, 3 N at 2.195, 2 N at 2.237, 1 N at 2.261"}, {"start": "one of the search's", "energy_eV": 0.35, "distance_from_the_cut's_middle_ang": 2.72, "neighbours_ang": "2 Al at 1.892, 1 Al at 1.915, 2 N at 2.175, 1 N at 2.204, 3 N at 2.255"}, {"start": "a trial of moments on every atom", "ended": "as the one given"}, {"start": "a trial of moments on every atom", "energy_eV": 0.0}, {"start": "a trial of moments on every atom", "energy_eV": 0.0}, {"start": "the largest empty sphere, with a moment", "energy_eV": 0.0}, {"start": "a shake of the best", "energy_eV": 0.0}], "structure": {"cell_ang": [[3.105, -4.975, 0.0], [3.105, 4.975, 0.0], [0.0, 0.0, 10.787]], "atoms_ang": ["Al -0.009 0.002 0.919", "N 0.015 -1.917 0.934", "Al 1.558 -2.485 1.847", "N 1.558 -4.370 1.862", "Al 1.558 0.001 3.625", "N 1.558 -1.895 3.634", "Al 3.109 -2.491 4.526", "N 3.111 -4.389 4.528", "Al 3.113 -0.003 6.321", "N 3.110 -1.901 6.318", "Al 4.663 -2.494 7.204", "N 4.663 -4.391 7.211", "Al 4.663 0.006 9.030", "N 4.663 -1.906 8.993", "Al 6.217 -2.482 9.911", "N 6.195 -4.364 9.902", "Al 3.125 0.002 0.919", "N 3.101 -1.917 0.934", "Al 4.663 -2.506 1.833", "N 4.663 -4.400 1.824", "Al 4.663 -0.005 3.636", "N 4.663 -1.906 3.625", "Al 6.217 -2.491 4.526", "N 6.216 -4.389 4.528", "Al 6.213 -0.003 6.321", "N 6.216 -1.901 6.318", "Al 7.768 -2.490 7.218", "N 7.768 -4.388 7.225", "Al 7.768 0.007 9.004", "N 7.768 -1.892 9.012", "Al 9.319 -2.482 9.911", "N 9.341 -4.364 9.902", "H 4.663 -0.777 0.028"]}}, "guest_on_a_face_r2SCAN": {"face": "upper", "height_over_the_host's_outermost_atom_ang": 0.83, "neighbours_ang": "1 N at 1.022", "bader_charge_e": 0.39, "moment_muB": 0.0, "slab_gap_eV": 1.03, "ionisation_energy_of_the_highest_filled_level_which_may_be_a_surface_state_eV": {"upper_face": 4.12, "lower_face": 3.7}, "moment_muB_per_cell": 1.0, "starts_on_the_coarser_mesh": [{"start": "one of the search's", "energy_eV": 0.38, "face": "upper", "height_over_the_host's_outermost_atom_ang": 0.91, "neighbours_ang": "1 N at 1.022"}, {"start": "a trial of moments", "ended": "as the one given"}, {"start": "a shake of the best", "energy_eV": 0.0}], "structure": {"cell_ang": [[3.105, -4.975, 0.0], [3.105, 4.975, 0.0], [0.0, 0.0, 21.5]], "atoms_ang": ["Al -0.001 0.864 6.566", "N -0.001 -2.383 6.313", "Al 1.552 -1.792 7.029", "N 1.552 -4.875 7.104", "Al 1.551 -0.029 9.017", "N 1.552 -1.899 8.986", "Al 3.104 -2.476 9.835", "N 3.104 -4.375 9.835", "Al 3.104 0.011 11.628", "N 3.104 -1.887 11.628", "Al 4.647 -2.480 12.504", "N 4.646 -4.376 12.512", "Al 4.624 0.017 14.334", "N 4.651 -1.870 14.319", "Al 6.209 -2.609 14.950", "N 6.209 -4.363 15.130", "Al 3.104 0.864 6.566", "N 3.104 -2.383 6.312", "Al 4.657 -1.792 7.029", "N 4.657 -4.875 7.104", "Al 4.657 -0.029 9.017", "N 4.657 -1.899 8.986", "Al 6.209 -2.476 9.835", "N 6.209 -4.375 9.835", "Al 6.209 0.011 11.628", "N 6.209 -1.887 11.628", "Al 7.772 -2.480 12.504", "N 7.772 -4.376 12.512", "Al 7.794 0.017 14.334", "N 7.767 -1.870 14.319", "Al 9.314 -2.416 15.301", "N 9.314 -4.341 15.157", "H -0.001 0.324 16.131"]}}, "clean_slab_r2SCAN": {"slab_gap_eV": 3.52, "ionisation_energy_of_the_highest_filled_level_which_may_be_a_surface_state_eV": 5.92, "largest_move_from_the_crystal's_sites_ang": 0.91}, "rigid_opening_with_guests_r2SCAN": {"columns": ["opening_ang", "energy_J_per_m2", "traction_GPa", "gap_eV", "largest_moment_muB"], "rows": ["0 | 0.0 | 0.02 | 1.58 | 0.3", "0.25 | 0.544 | 35.7 | 1.65 | 0.3", "0.45 | 1.334 | 41.4 | 1.61 | 0.29", "0.65 | 2.145 | 39.0 | 1.52 | 0.28", "0.9 | 3.035 | 31.9 | 1.38 | 0.26", "1.4 | 4.245 | 17.2 | 1.16 | 0.23", "2.2 | 5.052 | 5.25 | 1.04 | 0.19", "apart | 5.414 | – | 1.08 | 0.19"]}, "rigid_opening_clean_r2SCAN": {"columns": ["opening_ang", "energy_J_per_m2", "traction_GPa", "gap_eV"], "rows": ["0 | 0.0 | 0.0 | 4.93", "0.25 | 0.578 | 38.1 | 4.64", "0.45 | 1.426 | 44.5 | 4.35", "0.65 | 2.302 | 42.3 | 4.01", "0.9 | 3.273 | 35.0 | 3.47", "1.4 | 4.626 | 19.7 | 2.49", "2.2 | 5.569 | 6.28 | 1.83", "apart | 6.005 | – | 1.72"]}, "notes_on_the_results": {"doubts": ["The clean slab's relaxation reaches its held middle, whose bonds changed by up to 1.4% and whose forces reach 0.5 eV/Å. So a thicker slab may give a lower work."]}, "run_times": ["r²SCAN relaxation of the crystal, in VASP (4 atoms): 196 s on 16 vCPUs (AMD EPYC).", "a search of cuts and their faces on the learned potential PET-MAD (16 atoms): 125 s on 16 vCPUs (AMD EPYC).", "r²SCAN relaxation of a slab, in VASP, 3 runs (16 to 32 atoms): 184 to 466 s each on 16 vCPUs (AMD EPYC).", "r²SCAN relaxation of a slab, from a shake, in VASP, 2 runs (16 to 32 atoms): 495 to 830 s each on 16 vCPUs (AMD EPYC).", "a search of faces in a wider cell on the learned potential PET-MAD (32 atoms): 296 s on 16 vCPUs (AMD EPYC).", "a search of a guest's sites on the learned potential PET-MAD (32 atoms): 219 s on 16 vCPUs (AMD EPYC).", "r²SCAN single point of the closed cell, in VASP, 3 runs (32 atoms): 54 to 142 s each on 16 vCPUs (Intel Xeon).", "r²SCAN single point of a slab, in VASP, 3 runs (32 atoms): 162 to 912 s each on 16 vCPUs (AMD EPYC).", "r²SCAN single point of a partly opened cut, in VASP, 6 runs (32 atoms): 192 to 310 s each on 16 vCPUs (AMD EPYC, Intel Xeon).", "PBEsol relaxation of the crystal, in VASP (4 atoms): 38 s on 16 vCPUs (AMD EPYC).", "PBEsol single point of the closed cell, in VASP (32 atoms): 84 s on 16 vCPUs (AMD EPYC).", "PBEsol single point of a slab, in VASP, 2 runs (32 atoms): 212 to 229 s each on 16 vCPUs (AMD EPYC, Intel Xeon).", "PBEsol single point of a partly opened cut, in VASP (32 atoms): 170 s on 16 vCPUs (AMD EPYC).", "r²SCAN+rVV10 single point of the closed cell, in VASP (32 atoms): 172 s on 16 vCPUs (AMD EPYC).", "r²SCAN+rVV10 single point of a slab, in VASP, 2 runs (32 atoms): 374 to 460 s each on 16 vCPUs (AMD EPYC, Intel Xeon).", "r²SCAN+rVV10 single point of a partly opened cut, in VASP (32 atoms): 231 s on 16 vCPUs (AMD EPYC).", "HSE06 single point of the closed cell, in VASP, 2 runs (32 to 33 atoms): 373 to 649 s each on 32 vCPUs (AMD EPYC).", "HSE06 single point of a slab, in VASP, 2 runs (32 to 33 atoms): 574 to 894 s each on 32 vCPUs (AMD EPYC).", "a search of a guest's sites under the faces on the learned potential PET-MAD (32 atoms): 41 s on 16 vCPUs (Intel Xeon).", "r²SCAN relaxation of a slab, in VASP, 2 runs (33 atoms): 529 to 989 s each on 32 vCPUs (AMD EPYC).", "r²SCAN relaxation of a slab, from a shake, in VASP (33 atoms): 822 s on 32 vCPUs (Intel Xeon).", "a search of a guest's sites in the crystal on the learned potential PET-MAD (32 atoms): 83 s on 16 vCPUs (Intel Xeon).", "r²SCAN relaxation of the crystal with its guest, in VASP, 7 runs (33 atoms): 778 to 1,689 s each on 32 vCPUs (AMD EPYC, Intel Xeon).", "r²SCAN relaxation of the crystal with its guest, from a shake, in VASP (33 atoms): 1,773 s on 32 vCPUs (AMD EPYC).", "r²SCAN single point of the closed cell, in VASP, 2 runs (33 atoms): 53 to 267 s each on 32 vCPUs (AMD EPYC).", "r²SCAN single point of a slab, in VASP, 4 runs (33 atoms): 176 to 1,065 s each on 32 vCPUs (AMD EPYC, Intel Xeon).", "r²SCAN single point of a partly opened cut, in VASP, 8 runs (33 atoms): 289 to 867 s each on 32 vCPUs (AMD EPYC).", "PBEsol single point of the closed cell, in VASP (33 atoms): 163 s on 32 vCPUs (AMD EPYC).", "PBEsol single point of a slab, in VASP, 2 runs (33 atoms): 356 to 384 s each on 32 vCPUs (AMD EPYC, Intel Xeon).", "PBEsol single point of a partly opened cut, in VASP (33 atoms): 197 s on 32 vCPUs (AMD EPYC).", "r²SCAN+rVV10 single point of the closed cell, in VASP (33 atoms): 333 s on 32 vCPUs (AMD EPYC).", "r²SCAN+rVV10 single point of a slab, in VASP, 2 runs (33 atoms): 541 to 800 s each on 32 vCPUs (AMD EPYC, Intel Xeon).", "r²SCAN+rVV10 single point of a partly opened cut, in VASP (33 atoms): 348 s on 32 vCPUs (AMD EPYC)."]}